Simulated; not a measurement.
{"material": "P-6m2 TaN(11-20) on P-3m1 MgAl₂C₂(0001)", "family": "metals on semiconductors and insulators", "design": {"substrate": "MgAl2C2", "film": "TaN P-6m2", "fit": 1}, "method": "One abrupt interface between two stoichiometric slabs in vacuum, at 0 K, with the film strained to the substrate. Indices are on the axes of each space group's standard setting. Each crystal was relaxed beforehand in r²SCAN+rVV10 in VASP. The learned potential PET-MAD ranked its faces and endings, and with D3 chose the arrangement, and but for magnetic metals and some other magnets set the film's thinning and inner displacements and each slab's far face, which DFT holds as they are. r²SCAN+rVV10 in our DFT code (PAW, 480 eV, dipole correction) relaxed up to 6 Å on each side of the interface, and the same atoms of each slab alone, for up to three pairs of endings. The values are those of the pair with the highest work of separation less the cost of its two cuts, which is the potential's less what the bare slabs gain in DFT. Band edges are those of the unstrained bulk crystals in HSE06, plus any spin–orbit shift from r²SCAN in VASP, lined up by the atoms' potentials in each slab's middle, and followed to the interface along any field there.", "check_against_measurements": {"summary": "The barriers were compared with published measurements on 249 pairs, whatever face was measured and with a pair's two barriers related by its measured gap, and were 0.45 eV off for electrons and 0.53 for holes (root mean square), with the largest misses on wide gaps. Their differences between two substrates under one metal beat predicting none, though for electrons only narrowly without the gaps of over 5 eV, but those between two metals on one substrate didn't: they were 0.44 eV off against 0.38, though 70% of those measured at 0.2 eV or more had the right sign. The works were compared with those of 62 pairs, mostly from liquid drops on ceramics or glass and then raised by 28% (the median by which the solid metals' calculated surface energies exceed their liquids' measured surface tensions), and were 0.76 J/m² too high on average, most of all on nitrides, SiC and diamond, and their differences were worse than predicting none (1.04 against 0.54 J/m²). The dipole is unchecked. Where two metals' barriers were calculated to differ by 0.65 eV or more, the measured difference was typically a third of that, so a ranking of metals is the calculation's, and may not hold in real contacts. The 25 electron barriers that were calculated at 0.6 eV or less, with 1.5 eV or more for holes, were 0.5 eV too low on average. About a fifth of the library was added after this comparison: most of its magnets, ordered alloys and semimetals, every crystal of over 24 atoms, and those with Pr, Nd or a noble gas. Eleven electron barriers with those metals, seven of them Cr's, were then 0.77 eV off, or 0.43 without Cr on BN, which was 2.2 eV too low. Three more were stopped unfinished.", "properties": {"electron barrier": {"bar": "missed, with an error in a change of substrate of 0.63 eV, against a bar of 0.40 and 1.31 for predicting no change", "least_change_taken_as_resolved": "0.65 eV"}, "hole barrier": {"bar": "missed, with an error in a change of substrate of 0.80 eV, against a bar of 0.40 and 1.71 for predicting no change", "least_change_taken_as_resolved": "0.8 eV"}}, "failed": {"a barrier's change between two metals on one substrate": "an error of 0.44 eV, against a bar of 0.40 and 0.38 for predicting no change", "work of separation": "an error in a change of 1.04 J/m², against a bar of 0.45 and 0.54 for predicting no change"}}, "known_limit": "Against measurements of liquid metals on crystals with a gap, this method's works of separation did worse than predicting no change. They are those of ideal, clean faces, and can be many times the measured ones, above all on diamond, SiC and nitrides.", "warnings": ["Nothing tests how far the two crystals would react in time, or whether this interface could be grown. Other faces, endings or oxygen contents can give very different values."], "substrate": {"formula": "MgAl2C2", "space_group": "P-3m1", "lattice_lengths_A": [3.366, 3.366, 5.76], "face": "(0001)", "cells_in_the_ending": 1, "outer_planes_before_relaxing": "Al, C at 0.5 Å, Mg at 2.0 Å", "on_the_relaxed_bare_face": "each element's outermost atom lies at a depth of 0.0 Å for Al, 0.4 Å for C and 2.0 Å for Mg", "hse06_gap_eV": 2.53, "r2scan_rvv10_gap_without_spin_orbit_coupling_eV": 2.13, "spin_orbit_coupling_included": false, "bare_ionisation_energy_eV": 4.26, "bare_electron_affinity_eV": 1.74}, "film": {"formula": "TaN", "space_group": "P-6m2", "lattice_lengths_A": [2.931, 2.931, 2.881], "face": "(11-20)", "cells_in_the_ending": 1, "outer_planes_before_relaxing": "TaN, TaN at 1.5 Å, TaN at 2.9 Å", "on_the_relaxed_bare_face": "each element's outermost atom lies at a depth of 0.0 Å for Ta and 0.1 Å for N", "note": "The lattice lengths are the unstrained crystal's, and the bare levels the strained film's.", "bare_work_function_eV": 4.59}, "fit": "2 cells of TaN(11-20) on 3 of MgAl₂C₂(0001), with [1-101] along [1-100], in 29.4 Å² and 92 atoms; the film is strained by +1.2% and −0.5% in the plane and +0.2% along its normal", "values": {"electron_barrier_eV": 1.47, "hole_barrier_eV": 1.05, "work_of_separation_J_per_m2": 2.94, "shortest_distance_across_A": 1.98, "interface_dipole_eV": 1.39}, "standard_errors": {}, "definitions": {"electron_barrier_eV": "The substrate's conduction edge less the Fermi level.", "hole_barrier_eV": "The Fermi level less the substrate's valence edge.", "work_of_separation_J_per_m2": "The energy to part the interface into two relaxed slabs, with the film still strained.", "shortest_distance_across_A": "The shortest distance between an atom of the substrate and one of the film.", "interface_dipole_eV": "How far joining raises the film's levels against the substrate's, from where a common vacuum level puts them."}, "search": ["the learned potential PET-MAD, with D3's dispersion, relaxed 32 placings, and has a work of separation of 3.16 J/m² for this one", "MgAl₂C₂ ends, before relaxing and in one cell of its face, in Al, C at 0.5 Å, Mg at 2.0 Å", "TaN ends, before relaxing and in one cell of its face, in TaN, TaN at 1.5 Å, TaN at 2.9 Å"], "other_endings": [], "bonding": "shortest distance across 1.98 Å (N–Al, the film's atom first); contacts within 1.17 times their covalent radii and 0.7 Å of both atoms' shortest: N–Al 6.8 per nm² at 1.98–2.00 Å, Ta–C 6.8 per nm² at 2.10–2.79 Å, Ta–Al 6.8 per nm² at 2.64–2.76 Å", "structure": {"cell_A": [[0.0, 5.83, 0.0], [-5.049, -2.915, 0.0], [0.0, 0.0, 48.0]], "symbols": "Al C Mg C Al Al C Mg C Al Al C Mg C Al Al C Mg C Al Al C Mg C Al Al C Mg C Al Al C Mg C Al Al C Mg C Al Al C Mg C Al Al C Mg C Al Al C Mg C Al Al C Mg C Al Ta N Ta N Ta N Ta N Ta N Ta N Ta N Ta N Ta N Ta N Ta N Ta N Ta N Ta N Ta N Ta N", "substrate_atoms": 60, "positions_from_the_learned_potential_A": [[-1.68, 0.98, 7.24], [-3.37, 1.95, 7.68], [-3.37, 0.0, 9.26], [-1.68, 0.97, 10.82], [-3.37, 1.94, 11.28], [-1.68, 0.97, 13.01], [-3.37, 1.94, 13.47], [-3.37, 0.0, 15.03], [-1.68, 0.97, 16.58], [-3.37, 1.94, 17.05], [-1.68, 0.97, 18.77], [-3.37, 1.94, 19.23], [-3.37, 0.0, 20.79], [-1.68, 0.97, 22.34], [-3.37, 1.94, 22.81], [-1.69, 0.98, 24.55], [-3.37, 1.95, 24.99], [-3.4, -0.01, 26.68], [-1.92, 0.89, 28.62], [-3.67, 2.12, 28.69], [-3.37, -1.94, 7.24], [-0.0, 1.95, 7.68], [-5.05, -2.91, 9.26], [-3.37, -1.94, 10.82], [-0.0, 1.94, 11.28], [-3.37, -1.94, 13.01], [-5.05, -0.97, 13.47], [0.0, 0.0, 15.03], [-3.37, -1.94, 16.58], [-5.05, -0.97, 17.05], [-3.37, -1.94, 18.77], [-5.05, -0.97, 19.23], [0.0, 0.0, 20.79], [-3.37, -1.94, 22.34], [-5.05, -0.97, 22.81], [-3.37, -1.92, 24.54], [-0.01, 1.94, 24.98], [-4.99, 2.81, 26.45], [-3.45, -1.96, 27.88], [-0.05, 1.81, 28.52], [-0.0, 3.89, 7.24], [-1.68, -0.97, 7.68], [-1.68, 2.92, 9.26], [-5.05, 0.97, 10.82], [-1.68, -0.97, 11.28], [-5.05, 0.97, 13.01], [-1.68, 4.86, 13.47], [-1.68, 2.92, 15.03], [-5.05, 0.97, 16.58], [-1.68, 4.86, 17.05], [-5.05, 0.97, 18.77], [-1.68, 4.86, 19.23], [-1.68, 2.92, 20.79], [-5.05, 0.97, 22.34], [-1.68, 4.86, 22.81], [-5.04, 0.95, 24.52], [-1.66, 4.87, 25.01], [-1.75, 3.06, 26.55], [-0.08, 3.82, 28.12], [-1.81, 4.61, 28.9], [-3.17, 3.89, 40.76], [-0.12, 1.52, 40.72], [-4.37, 0.13, 39.44], [-3.95, 2.32, 39.42], [-3.11, 3.78, 37.92], [-0.17, 1.59, 37.9], [-4.37, 0.13, 36.47], [-3.95, 2.31, 36.46], [-3.11, 3.78, 34.99], [-0.16, 1.59, 35.0], [-4.37, 0.14, 33.55], [-3.95, 2.32, 33.55], [-3.12, 3.78, 32.03], [-0.17, 1.62, 32.08], [-4.46, 0.24, 30.68], [-3.88, 2.28, 30.66], [-0.65, 5.35, 40.76], [-2.64, 0.06, 40.72], [-1.84, 1.59, 39.44], [-1.43, 3.78, 39.42], [-0.58, 5.24, 37.92], [-2.69, 0.14, 37.9], [-1.85, 1.59, 36.47], [-1.42, 3.77, 36.46], [-0.58, 5.24, 34.99], [-2.69, 0.13, 35.0], [-1.85, 1.6, 33.55], [-1.43, 3.78, 33.55], [-0.58, 5.25, 32.06], [-2.7, 0.15, 32.04], [-1.82, 1.6, 30.63], [-1.48, 3.79, 30.68]], "relaxed_positions_A": [[-1.68, 0.98, 7.24], [-3.37, 1.95, 7.68], [-3.37, 0.0, 9.26], [-1.68, 0.97, 10.82], [-3.37, 1.94, 11.28], [-1.68, 0.97, 13.01], [-3.37, 1.94, 13.47], [-3.37, 0.0, 15.03], [-1.68, 0.97, 16.58], [-3.37, 1.94, 17.05], [-1.68, 0.97, 18.77], [-3.37, 1.94, 19.23], [-3.37, 0.0, 20.79], [-1.68, 0.97, 22.34], [-3.37, 1.94, 22.81], [-1.69, 0.98, 24.55], [-3.37, 1.94, 24.99], [-3.42, -0.03, 26.68], [-1.92, 0.87, 28.71], [-3.66, 2.11, 28.72], [-3.37, -1.94, 7.24], [-0.0, 1.95, 7.68], [-5.05, -2.91, 9.26], [-3.37, -1.94, 10.82], [-0.0, 1.94, 11.28], [-3.37, -1.94, 13.01], [-5.05, -0.97, 13.47], [0.0, 0.0, 15.03], [-3.37, -1.94, 16.58], [-5.05, -0.97, 17.05], [-3.37, -1.94, 18.77], [-5.05, -0.97, 19.23], [0.0, 0.0, 20.79], [-3.37, -1.94, 22.34], [-5.05, -0.97, 22.81], [-3.37, -1.93, 24.54], [-0.01, 1.94, 24.99], [-4.96, 2.81, 26.46], [-3.43, -1.98, 27.88], [-0.01, 1.81, 28.57], [-0.0, 3.89, 7.24], [-1.68, -0.97, 7.68], [-1.68, 2.92, 9.26], [-5.05, 0.97, 10.82], [-1.68, -0.97, 11.28], [-5.05, 0.97, 13.01], [-1.68, 4.86, 13.47], [-1.68, 2.92, 15.03], [-5.05, 0.97, 16.58], [-1.68, 4.86, 17.05], [-5.05, 0.97, 18.77], [-1.68, 4.86, 19.23], [-1.68, 2.92, 20.79], [-5.05, 0.97, 22.34], [-1.68, 4.86, 22.81], [-5.04, 0.95, 24.52], [-1.66, 4.86, 25.01], [-1.74, 3.09, 26.56], [-0.08, 3.81, 28.1], [-1.79, 4.6, 28.93], [-3.19, 3.94, 40.81], [-0.14, 1.56, 40.77], [-4.39, 0.18, 39.49], [-3.97, 2.36, 39.48], [-3.13, 3.82, 37.98], [-0.19, 1.64, 37.96], [-4.39, 0.18, 36.53], [-3.97, 2.36, 36.52], [-3.13, 3.82, 35.05], [-0.18, 1.63, 35.06], [-4.39, 0.17, 33.6], [-3.97, 2.37, 33.59], [-3.13, 3.8, 32.06], [-0.16, 1.64, 32.15], [-4.47, 0.27, 30.74], [-3.86, 2.31, 30.68], [-0.67, 5.4, 40.81], [-2.66, 0.11, 40.77], [-1.86, 1.63, 39.49], [-1.45, 3.82, 39.48], [-0.6, 5.28, 37.98], [-2.71, 0.18, 37.96], [-1.87, 1.64, 36.53], [-1.44, 3.81, 36.52], [-0.6, 5.28, 35.05], [-2.71, 0.17, 35.06], [-1.87, 1.64, 33.61], [-1.45, 3.82, 33.59], [-0.6, 5.28, 32.11], [-2.7, 0.16, 32.1], [-1.78, 1.61, 30.67], [-1.47, 3.78, 30.73]], "largest_force_eV_per_A": 0.034}, "run_times": ["structure search with the learned potential PET-MAD and D3 (92 atoms): 178 s on 16 vCPUs (AMD EPYC).", "r²SCAN+rVV10 potentials and edges of a bulk crystal in our DFT code (5 atoms): 4 s on 16 vCPUs (AMD EPYC).", "HSE06 band edges of a bulk crystal in our DFT code (5 atoms): 6 s on 16 vCPUs (AMD EPYC).", "r²SCAN+rVV10 relaxation of a slab in our DFT code, 3 runs (32 to 92 atoms): 60 to 334 s each on 16 vCPUs (Intel Xeon).", "r²SCAN+rVV10 single point of a slab in our DFT code, 3 runs (32 to 92 atoms): 33 to 167 s each on 16 vCPUs (Intel Xeon)."]}